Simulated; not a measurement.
{"formula": "Sc6Zn23Ge", "space_group": "Fm-3m", "property": "plasma frequency and Fermi velocity", "method": {"name": "r²SCAN", "program": "The DFT code and BoltzTraP2 26.3.1", "known_error": "In our tests on 28 metals, its plasma frequencies missed the measured ones by 13% in the median and were mostly too high, most of all in the magnets Fe and FeSn, at 1.7 and 2.6 times the measured."}, "notes": ["BoltzTraP2 interpolated the bands from 752 irreducible k-points. The sums over the Fermi surface are at 300 K, without spin–orbit coupling. The plasma frequency is Drude's, unscreened. All electrons are taken to have one mean free path λ, which isn't calculated. Correlations that make electrons heavier are left out."], "values": {"plasma_frequency_eV": 3.3, "rms_fermi_velocity_1e5_m_per_s": 4.35, "resistivity_times_mean_free_path_1e-16_ohm_m2": 21.7}, "structure": {"cell": {"a": 12.32}, "sites": [["Sc", "24e", 0.2866, 0, 0], ["Zn", "4a", 0, 0, 0], ["Zn", "24d", 0, 0.25, 0.25], ["Zn", "32f", 0.124, 0.124, 0.124], ["Zn", "32f", 0.3335, 0.3335, 0.3335], ["Ge", "4b", 0.5, 0.5, 0.5]], "relaxed_in": "r²SCAN", "starting_structure": "a guess, made by putting other elements into another crystal's structure, and relaxing or resizing it with learned potentials"}, "ground_state": {"method": "r²SCAN", "program": "dft", "energy_above_hull_meV_per_atom": 0, "magnetic_order": "none"}, "notes_on_the_results": {"notes": ["On their own k-mesh, these sums have 0.34 states per eV and atom at the Fermi level."]}, "run_times": {"this_property": ["r²SCAN single point with band energies, 11 runs (30 atoms, 5×5×5 k-mesh): from 16 s (bands at 16 k-points) to 3.0 min (bands at 752 k-points) on 16 vCPUs, summing to 15 min.", "BoltzTraP2, band interpolation and Boltzmann transport, 6 runs (30 atoms, 8 bands): from 3 s (16 irreducible k-points) to 14 s (752 irreducible k-points) on 4 vCPUs (AMD EPYC), summing to 34 s.", "Together these used 4.0 vCPU-hours."]}}